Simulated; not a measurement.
{"material": "amorphous Si₈₈Sr₁₂ oxide", "family": "silicate, aluminate and oxynitride glasses", "design": {"Al": 0, "Mg": 0, "Sr": 12, "La": 0, "Y": 0, "Sc": 0, "Ta": 0, "Ti": 0, "nitrogen": 0}, "nominal_atomic_percent": {"Si": 30.56, "Sr": 4.17, "O": 65.28}, "method": "One small cell of this glass, which a learned potential quenched from the melt. r²SCAN in the DFT code relaxed the atoms without spin, in a cell whose volume the potential had set, and HSE06 was run on the result. A gap lies between a cell's highest filled and lowest empty levels at Γ, so tail and defect states count. The formation energy is from the elements' crystals and O₂ and N₂ molecules, with no correction. The quench is many orders of magnitude faster than any real melt's, and the glass has no hydrogen or pores, so a deposited film may be denser or lighter. This composition may crystallise or unmix when it is really melted.", "check_against_measurements": "None of these values has been checked against measurements.", "atoms_in_the_cell": {"O": 52, "Si": 24, "Sr": 4}, "shows_crystalline_order": false, "formation_energy_ev_per_atom": -2.989, "r2scan_gap_ev": 4.773, "hse06_gap_ev": 5.829, "relaxation": {"converged": true, "steps": 10, "energy_change_ev": -0.131, "largest_force_left_ev_per_angstrom": 0.041}, "structure_from_the_learned_potential": {"cubic_cell_side_angstrom": 10.695, "positions_angstrom": {"O": [[5.89, 2.501, 6.281], [10.338, 3.516, 7.583], [6.381, 7.452, 10.159], [8.617, 0.867, 1.74], [8.718, 2.406, 10.305], [6.838, 3.287, 8.67], [0.253, 1.7, 5.919], [7.972, 6.288, 1.306], [6.881, 0.748, 9.408], [7.996, 9.825, 3.746], [2.878, 4.049, 1.113], [10.227, 5.76, 2.53], [1.96, 0.423, 1.632], [0.093, 2.185, 1.326], [4.868, 4.649, 7.521], [8.182, 7.824, 5.39], [0.248, 0.65, 3.564], [3.301, 4.643, 3.754], [1.502, 4.082, 5.623], [4.439, 0.647, 0.734], [0.334, 9.263, 10.609], [3.333, 6.056, 5.928], [10.133, 8.158, 3.572], [1.86, 7.23, 9.892], [1.329, 7.627, 1.816], [2.46, 0.966, 9.778], [9.045, 10.1, 8.944], [10.633, 8.078, 8.281], [2.007, 2.544, 3.15], [1.77, 10.226, 5.513], [6.532, 9.248, 8.217], [8.923, 7.787, 10.159], [5.957, 6.331, 5.695], [2.044, 2.539, 7.75], [8.398, 5.198, 6.084], [4.235, 9.239, 5.621], [1.255, 5.862, 7.888], [8.713, 3.708, 1.873], [4.441, 2.305, 8.594], [1.374, 6.412, 4.23], [4.852, 7.169, 7.942], [4.583, 2.596, 2.613], [7.449, 6.893, 7.762], [6.28, 2.469, 0.569], [7.73, 0.474, 6.864], [7.502, 9.06, 1.311], [6.234, 0.542, 2.54], [3.368, 0.192, 7.432], [2.938, 9.246, 0.304], [10.025, 5.051, 10.675], [2.335, 8.448, 7.45], [9.897, 9.929, 5.491]], "Si": [[7.588, 10.495, 8.287], [7.146, 2.244, 9.907], [0.876, 3.034, 6.702], [9.179, 2.302, 1.171], [2.346, 5.283, 4.9], [5.485, 3.167, 7.665], [5.366, 1.616, 1.61], [9.914, 8.881, 9.492], [3.202, 3.526, 2.57], [9.243, 5.201, 1.361], [2.956, 9.602, 6.462], [7.651, 7.651, 0.473], [7.524, 6.517, 6.121], [0.44, 6.985, 3.042], [1.458, 7.381, 8.268], [4.714, 6.06, 6.731], [1.611, 8.323, 0.378], [2.956, 0.159, 0.414], [3.091, 1.455, 8.361], [0.407, 0.27, 5.139], [6.25, 7.708, 8.549], [9.081, 8.883, 4.562], [7.623, 10.392, 2.261], [1.065, 1.471, 2.434]], "Sr": [[5.87, 0.18, 5.328], [9.491, 5.593, 8.384], [1.558, 4.312, 9.924], [8.414, 2.764, 6.296]]}}, "structure_relaxed_by_dft": {"cubic_cell_side_angstrom": 10.695, "positions_angstrom": {"O": [[5.898, 2.54, 6.289], [10.309, 3.506, 7.487], [6.381, 7.467, 10.161], [8.585, 0.907, 1.764], [8.7, 2.435, 10.331], [6.81, 3.287, 8.704], [0.321, 1.667, 5.874], [7.976, 6.335, 1.325], [6.904, 0.744, 9.433], [8.023, 9.826, 3.713], [2.917, 3.943, 1.137], [10.236, 5.732, 2.54], [1.953, 0.51, 1.561], [0.05, 2.24, 1.404], [4.878, 4.67, 7.532], [8.152, 7.869, 5.408], [0.275, 0.588, 3.535], [3.329, 4.627, 3.758], [1.541, 4.065, 5.634], [4.434, 0.654, 0.696], [0.327, 9.269, 10.611], [3.341, 6.063, 5.935], [10.123, 8.113, 3.615], [1.838, 7.235, 9.928], [1.29, 7.621, 1.832], [2.492, 0.848, 9.685], [9.052, 10.1, 8.911], [10.634, 8.061, 8.291], [1.997, 2.528, 3.209], [1.776, 10.131, 5.472], [6.528, 9.269, 8.205], [8.925, 7.797, 10.154], [5.959, 6.337, 5.697], [2.018, 2.527, 7.761], [8.403, 5.236, 6.055], [4.243, 9.152, 5.636], [1.289, 5.877, 7.902], [8.667, 3.743, 1.892], [4.432, 2.298, 8.572], [1.389, 6.384, 4.238], [4.86, 7.184, 7.946], [4.573, 2.518, 2.671], [7.447, 6.904, 7.758], [6.283, 2.456, 0.606], [7.709, 0.504, 6.87], [7.515, 9.09, 1.276], [6.211, 0.497, 2.528], [3.411, 0.248, 7.279], [2.927, 9.233, 0.367], [10.006, 5.069, 10.683], [2.357, 8.484, 7.514], [9.894, 9.94, 5.482]], "Si": [[7.591, 10.511, 8.282], [7.133, 2.25, 9.926], [0.883, 3.01, 6.681], [9.147, 2.342, 1.195], [2.376, 5.263, 4.907], [5.481, 3.18, 7.673], [5.352, 1.59, 1.616], [9.914, 8.886, 9.484], [3.208, 3.479, 2.609], [9.229, 5.226, 1.369], [2.972, 9.564, 6.447], [7.658, 7.67, 0.46], [7.516, 6.534, 6.117], [0.436, 6.957, 3.067], [1.464, 7.39, 8.298], [4.729, 6.076, 6.732], [1.588, 8.326, 0.41], [2.955, 0.15, 0.378], [3.094, 1.438, 8.301], [0.44, 0.229, 5.117], [6.262, 7.72, 8.551], [9.075, 8.886, 4.567], [7.619, 10.394, 2.248], [1.056, 1.49, 2.441]], "Sr": [[5.761, 0.201, 5.404], [9.521, 5.584, 8.328], [1.627, 4.439, 9.99], [8.381, 2.792, 6.178]]}}, "run_times": ["a learned potential's quench at 7 K/ps in LAMMPS, 4 melts to a run, 4 runs (400 to 401 atoms): 3,763 to 4,285 s each on 4 vCPUs (AMD EPYC).", "a learned potential's quench of 6 small cells in LAMMPS (81 atoms): 284 s on 4 vCPUs (AMD EPYC).", "r²SCAN relaxation, 6 runs (80 to 81 atoms): 32 to 83 s each on 16 vCPUs (AMD EPYC, Intel Xeon).", "r²SCAN single point, 6 runs (80 to 81 atoms): 6 to 15 s each on 16 vCPUs (AMD EPYC, Intel Xeon).", "HSE06 single point, 6 runs (80 to 81 atoms): 13 to 32 s each on 16 vCPUs (AMD EPYC, Intel Xeon)."]}